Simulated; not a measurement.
{"series": "Adsorption of the compounds SiX4 on bare C54-TiSi₂(001), beyond DFT", "what_changes": "the ligands", "about": "These values are gathered from the members' own records, and the series may have further members that aren't given here. A pair of members is compared in the methods that have both. The methods disagree on it if two put it in opposite orders, each by more than any stated margin, and it's otherwise too close to tell if one is within that margin. Signs are counted likewise. A percentage is null where the mean size is within the margin. Agreement between methods doesn't show that they're right.", "quantities": [{"quantity": "adsorption energy, in eV", "methods_and_checks": ["Plane-wave PAW DFT, with one adsorbate in a periodic slab's cell. A learned potential proposed the poses, r²SCAN+rVV10 relaxed the best, and the other functionals took its lowest structure, which they relaxed again on metals and left as it was elsewhere, so another form may be lower in them. Each value is for the lowest structure found in which the adsorbate stays whole, counted from the clean slab and the free adsorbate, and is negative for binding. A member that reacted in every start, or in effect in its lowest structure, is missing. Reactions weren't searched for and no barrier was calculated, so a member with no remark on a lower product may be only metastable too. Members can also differ in their cell, as each one's coverage shows, and unlike surfaces in their slab's thickness and in how fully they're ended. The methods beyond DFT are single points on r²SCAN+rVV10's structures. The RPA takes the whole slab and PBEsol's orbitals, and rSE adds renormalised single excitations. A CCSD(T)-corrected value is RPA+rSE's on the slab, or failing that r²SCAN+rVV10's, plus CCSD(T)'s difference from it on a capped cluster."], "members": [{"member": "SiH4", "note": "0.6 per nm²; H bonded to the surface's Ti at 1.85 Å; counted from a metastable form of the clean slab; in r²SCAN+rVV10 its class is unchecked against measurements; its own record has a doubt; in RPA its class is unchecked against measurements", "RPA": -0.58, "r²SCAN+rVV10": -1.02, "rev-vdW-DF2": -0.95, "optB88-vdW": -0.98, "RPBE": -0.37}, {"member": "SiCl4", "note": "0.6 per nm²; Cl bonded to the surface's Ti at 2.81 Å; counted from a metastable form of the clean slab; the search also met a lower product of a reaction, at -2.83 eV in r²SCAN+rVV10; in r²SCAN+rVV10 its class is unchecked against measurements; in RPA its class is unchecked against measurements", "RPA": -0.48, "r²SCAN+rVV10": -0.73, "optB88-vdW": -0.8}], "agreement": {"margin": 0.05, "all methods": {"on_each_member's_sign": {"agree": 2, "disagree": 0}, "on_each_pair's_order": {"agree": 1, "disagree": 0}}, "r²SCAN+rVV10 against RPA": {"on_each_member's_sign": {"agree": 2, "disagree": 0}, "on_each_pair's_order": {"agree": 1, "disagree": 0}, "mean_difference": -0.345, "mean_absolute_difference_as_percent_of_the_mean_size": 65.1, "mean_absolute_difference_in_changes_between_members_as_percent_of_their_mean_size": 190.0}, "optB88-vdW against RPA": {"on_each_member's_sign": {"agree": 2, "disagree": 0}, "on_each_pair's_order": {"agree": 1, "disagree": 0}, "mean_difference": -0.36, "mean_absolute_difference_as_percent_of_the_mean_size": 67.9, "mean_absolute_difference_in_changes_between_members_as_percent_of_their_mean_size": 80.0}}}]}